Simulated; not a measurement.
{"formula": "Ca2Ta2O7", "space_group": "P2_1", "property": "elastic stiffness", "method": {"name": "r²SCAN, from the stresses under small strains with the atoms relaxed, at 0 K", "program": "dft", "known_error": "In our tests of r²SCAN on semiconductors and insulators without moments, the bulk modulus was typically 6% from the measured one (167 crystals), and the shear modulus 4%, mostly too high (57)."}, "notes": ["The values leave out spin–orbit coupling.", "The remaining notes are on the crystal's structure and ground state.", "In a wide-gap oxide of Ti, V, Nb, Ta, Mo or W, the gap in r²SCAN is typically 0 to 15% below the measured edge of absorption, by our tests."], "caution": "Some of these results are doubtful; see the notes after them.", "structure": {"cell": {"a": 7.678, "b": 5.482, "c": 13.49, "beta": 98.25}, "sites": [["Ca", "2a", 0.1392, 0, 0.065], ["Ca", "2a", 0.2278, 0.4384, 0.4096], ["Ca", "2a", 0.2825, 0.9236, 0.6229], ["Ca", "2a", 0.3601, 0.4316, 0.9071], ["Ta", "2a", 0.0302, 0.4347, 0.6124], ["Ta", "2a", 0.079, 0.9432, 0.8214], ["Ta", "2a", 0.414, 0.4481, 0.1771], ["Ta", "2a", 0.4739, 0.9346, 0.3864], ["O", "2a", 0.0172, 0.1272, 0.6824], ["O", "2a", 0.0486, 0.7142, 0.5171], ["O", "2a", 0.0752, 0.211, 0.9056], ["O", "2a", 0.1107, 0.6423, 0.7187], ["O", "2a", 0.1337, 0.7209, 0.9249], ["O", "2a", 0.1737, 0.351, 0.1982], ["O", "2a", 0.2234, 0.0062, 0.3932], ["O", "2a", 0.2712, 0.342, 0.5854], ["O", "2a", 0.3264, 0.017, 0.801], ["O", "2a", 0.3686, 0.7379, 0.1128], ["O", "2a", 0.4128, 0.2416, 0.0653], ["O", "2a", 0.428, 0.6215, 0.3205], ["O", "2a", 0.4608, 0.7135, 0.5185], ["O", "2a", 0.5, 0.1372, 0.2783]], "relaxed_in": "r²SCAN", "starting_structure": "a guess, made by putting other elements into another crystal's structure, and relaxing or resizing it with learned potentials"}, "values": {"bulk_modulus_GPa": null, "shear_modulus_GPa": null, "young_modulus_GPa": null, "poisson_ratio": null, "elastically_stable": null, "elastic_constants_GPa": null, "density_g_per_cm3": 6.55}, "ground_state": {"method": "r²SCAN", "program": "dft", "energy_above_hull_meV_per_atom": 0, "magnetic_order": "none"}, "notes_on_the_results": {"notes": ["A strain of about 1% moves atoms by up to 0.19 Å, too far for the stresses to be taken as linear in it, so there are no reliable elastic constants. The crystal is very soft along that motion, or unstable. Atoms of the site Ca4, counting that element's sites in the structure's order, move furthest, one of them roughly along [011], under the strain ε₂ = +1%, ε₄ = −1.5% (x along a and y in the plane of a and b).", "A linear fit to the stresses all the same gives, in GPa, C₁₁ = 316, C₁₂ = 72.4, C₁₃ = 59.5, C₂₂ = 221, C₂₃ = 62.9, C₃₃ = 181, C₄₄ = 29.5, C₅₅ = 72.1, C₆₆ = 98.3, C₁₅ = −0.5, C₂₅ = −2.5, C₃₅ = 0.1, C₄₆ = 0.4 (atoms relaxed under strains of about 1%, x along a and y in the plane of a and b). Hill's mean of those gives a bulk modulus of 120 GPa and a shear modulus of 67.8 GPa. These numbers may be far off, and don't count as results."]}, "run_times": {"this_property": ["r²SCAN relaxation in a fixed cell for the elastic constants, 8 runs (44 atoms, 36 k-points): from 61 s to 2.0 min (both of those: 7 steps) on 16 vCPUs (AMD EPYC), summing to 11 min."]}}